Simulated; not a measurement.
{"material": "P4/mmm TaRu(101) on Pm-3m BaZrO₃(100)", "family": "metals on semiconductors and insulators", "design": {"substrate": "BaZrO3", "film": "TaRu", "fit": 1}, "method": "One abrupt interface between two stoichiometric slabs in vacuum, at 0 K, with the film strained to the substrate. Indices are on the axes of each space group's standard setting. Each crystal was relaxed beforehand in r²SCAN+rVV10 in VASP. The learned potential PET-MAD ranked its faces and endings, and with D3 chose the arrangement, and but for magnetic metals and some other magnets set the film's thinning and inner displacements and each slab's far face, which DFT holds as they are. r²SCAN+rVV10 in our DFT code (PAW, 480 eV, dipole correction) relaxed up to 6 Å on each side of the interface, and the same atoms of each slab alone, for up to three pairs of endings. The values are those of the pair with the highest work of separation less the cost of its two cuts, which is the potential's less what the bare slabs gain in DFT. Band edges are those of the unstrained bulk crystals in HSE06, plus any spin–orbit shift from r²SCAN in VASP, lined up by the atoms' potentials in each slab's middle, and followed to the interface along any field there.", "check_against_measurements": {"summary": "The barriers were compared with published measurements on 249 pairs, whatever face was measured and with a pair's two barriers related by its measured gap, and were 0.45 eV off for electrons and 0.53 for holes (root mean square), with the largest misses on wide gaps. Their differences between two substrates under one metal beat predicting none, though for electrons only narrowly without the gaps of over 5 eV, but those between two metals on one substrate didn't: they were 0.44 eV off against 0.38, though 70% of those measured at 0.2 eV or more had the right sign. The works were compared with those of 62 pairs, mostly from liquid drops on ceramics or glass and then raised by 28% (the median by which the solid metals' calculated surface energies exceed their liquids' measured surface tensions), and were 0.76 J/m² too high on average, most of all on nitrides, SiC and diamond, and their differences were worse than predicting none (1.04 against 0.54 J/m²). The dipole is unchecked. Where two metals' barriers were calculated to differ by 0.65 eV or more, the measured difference was typically a third of that, so a ranking of metals is the calculation's, and may not hold in real contacts. The 25 electron barriers that were calculated at 0.6 eV or less, with 1.5 eV or more for holes, were 0.5 eV too low on average. About a fifth of the library was added after this comparison: most of its magnets, ordered alloys and semimetals, every crystal of over 24 atoms, and those with Pr, Nd or a noble gas. Eleven electron barriers with those metals, seven of them Cr's, were then 0.77 eV off, or 0.43 without Cr on BN, which was 2.2 eV too low. Three more were stopped unfinished.", "properties": {"electron barrier": {"bar": "missed, with an error in a change of substrate of 0.63 eV, against a bar of 0.40 and 1.31 for predicting no change", "least_change_taken_as_resolved": "0.65 eV"}, "hole barrier": {"bar": "missed, with an error in a change of substrate of 0.80 eV, against a bar of 0.40 and 1.71 for predicting no change", "least_change_taken_as_resolved": "0.8 eV"}}, "failed": {"a barrier's change between two metals on one substrate": "an error of 0.44 eV, against a bar of 0.40 and 0.38 for predicting no change", "work of separation": "an error in a change of 1.04 J/m², against a bar of 0.45 and 0.54 for predicting no change"}}, "known_limit": "Against measurements of liquid metals on crystals with a gap, this method's works of separation did worse than predicting no change. They are those of ideal, clean faces, and can be many times the measured ones, above all on diamond, SiC and nitrides.", "warnings": ["Nothing tests how far the two crystals would react in time, or whether this interface could be grown. Other faces, endings or oxygen contents can give very different values."], "substrate": {"formula": "BaZrO3", "space_group": "Pm-3m", "lattice_lengths_A": [4.195, 4.195, 4.195], "face": "(100)", "cells_in_the_ending": 1, "outer_planes_before_relaxing": "ZrO₂, BaO at 2.1 Å", "on_the_relaxed_bare_face": "each element's outermost atom lies at a depth of 0.0 Å for O, 0.0 Å for Zr and 1.9 Å for Ba", "hse06_gap_eV": 4.68, "r2scan_rvv10_gap_without_spin_orbit_coupling_eV": 3.74, "spin_orbit_coupling_included": true, "bare_ionisation_energy_eV": 6.45, "bare_electron_affinity_eV": 1.77}, "film": {"formula": "TaRu", "space_group": "P4/mmm", "lattice_lengths_A": [3.042, 3.042, 3.378], "face": "(101)", "cells_in_the_ending": 1, "outer_planes_before_relaxing": "TaRu, TaRu at 2.3 Å", "on_the_relaxed_bare_face": "each element's outermost atom lies at a depth of 0.0 Å for Ta and 0.2 Å for Ru", "note": "The lattice lengths are the unstrained crystal's, and the bare levels the strained film's.", "bare_work_function_eV": 4.71}, "fit": "4 cells of TaRu(101) on 3 of BaZrO₃(100), with [010] along [011], in 52.8 Å² and 123 atoms; the film is strained by −2.1% and −2.5% in the plane and +2.6% along its normal", "values": {"electron_barrier_eV": 0.85, "hole_barrier_eV": 3.83, "work_of_separation_J_per_m2": 2.44, "shortest_distance_across_A": 2.06, "interface_dipole_eV": 2.09}, "standard_errors": {}, "definitions": {"electron_barrier_eV": "The substrate's conduction edge less the Fermi level.", "hole_barrier_eV": "The Fermi level less the substrate's valence edge.", "work_of_separation_J_per_m2": "The energy to part the interface into two relaxed slabs, with the film still strained.", "shortest_distance_across_A": "The shortest distance between an atom of the substrate and one of the film.", "interface_dipole_eV": "How far joining raises the film's levels against the substrate's, from where a common vacuum level puts them."}, "search": ["the learned potential PET-MAD, with D3's dispersion, relaxed 32 placings of 2 pairs of endings, and has a work of separation of 2.75 J/m² for this one", "BaZrO₃ ends, before relaxing and in one cell of its face, in ZrO₂, BaO at 2.1 Å", "TaRu ends, before relaxing and in one cell of its face, in TaRu, TaRu at 2.3 Å"], "other_endings": ["in the same DFT with BaZrO₃ ending in BaO, ZrO₂ at 2.1 Å, which ranks 0.87 J/m² behind: electron barrier 0.36 eV, hole barrier 4.32 eV, dipole +4.17 eV and work of separation 1.58 J/m², with a bare ionisation energy of 4.85 eV for BaZrO₃ and Ta–O nearest across (its joined cell's furthest atom, of Ta, moved 0.75 Å)"], "bonding": "shortest distance across 2.06 Å (Ta–O, the film's atom first); contacts within 1.17 times their covalent radii and 0.7 Å of both atoms' shortest: Ta–O 7.6 per nm² at 2.06 Å, Ru–Zr 5.7 per nm² at 2.61–3.04 Å", "structure": {"cell_A": [[4.195, 4.195, 0.0], [-8.389, 4.195, 0.0], [0.0, 0.0, 46.08]], "symbols": "Ba O Zr O O Ba O Zr O O Ba O Zr O O Ba O Zr O O Ba O Zr O O Ba O Zr O O Ba O Zr O O Ba O Zr O O Ba O Zr O O Ba O Zr O O Ba O Zr O O Ba O Zr O O Ba O Zr O O Ba O Zr O O Ba O Zr O O Ta Ru Ta Ru Ta Ru Ta Ru Ta Ru Ta Ru Ta Ru Ta Ru Ta Ru Ta Ru Ta Ru Ta Ru Ta Ru Ta Ru Ta Ru Ta Ru Ta Ru Ta Ru Ta Ru Ta Ru Ta Ru Ta Ru Ta Ru Ta Ru", "substrate_atoms": 75, "positions_from_the_learned_potential_A": [[-4.19, 4.2, 6.7], [-2.11, 6.29, 6.55], [-2.1, 6.29, 8.59], [-4.2, 6.29, 8.62], [-2.1, 4.19, 8.62], [-4.19, 4.19, 10.76], [-2.1, 6.29, 10.74], [-2.1, 6.29, 12.83], [-4.19, 6.29, 12.83], [-2.1, 4.19, 12.83], [-4.19, 4.19, 14.93], [-2.1, 6.29, 14.93], [-2.1, 6.29, 17.03], [-4.19, 6.29, 17.03], [-2.1, 4.19, 17.03], [-4.19, 4.19, 19.12], [-2.1, 6.29, 19.12], [-2.1, 6.3, 21.21], [-4.21, 6.29, 21.18], [-2.09, 4.2, 21.3], [-4.33, 4.33, 23.21], [-2.36, 6.56, 23.28], [-1.9, 6.1, 25.22], [-4.08, 6.12, 25.7], [-2.1, 4.2, 24.65], [-8.38, 4.2, 6.7], [2.09, 2.09, 6.55], [-6.29, 6.29, 8.59], [-0.0, 2.09, 8.62], [-6.29, 4.19, 8.62], [-4.19, 8.39, 10.76], [-6.29, 6.29, 10.74], [2.1, 2.1, 12.83], [0.0, 2.1, 12.83], [-6.29, 4.19, 12.83], [0.0, 0.0, 14.93], [2.1, 2.1, 14.93], [2.1, 2.1, 17.03], [0.0, 2.1, 17.03], [-6.29, 4.19, 17.03], [0.0, 0.0, 19.12], [2.1, 2.1, 19.12], [2.1, 2.1, 21.16], [0.02, 2.09, 21.18], [-6.29, 4.21, 21.18], [-0.0, 0.0, 23.33], [-6.29, 6.29, 23.5], [2.1, 2.1, 25.7], [-0.11, 2.27, 25.7], [-6.12, 4.08, 25.7], [0.01, 4.2, 6.7], [-2.11, 2.09, 6.55], [-2.1, 2.1, 8.59], [-0.0, 6.29, 8.62], [2.1, 4.19, 8.62], [0.0, 4.19, 10.76], [-2.1, 2.1, 10.74], [-2.1, 2.1, 12.83], [-0.0, 6.29, 12.83], [2.1, 4.19, 12.83], [0.0, 4.19, 14.93], [-2.1, 2.1, 14.93], [-2.1, 2.1, 17.03], [-0.0, 6.29, 17.03], [2.1, 4.19, 17.03], [0.0, 4.19, 19.12], [-2.1, 2.1, 19.12], [-2.09, 2.1, 21.21], [-4.19, 2.1, 21.3], [2.1, 4.18, 21.18], [0.14, 4.06, 23.22], [-1.83, 1.84, 23.28], [-2.29, 2.3, 25.22], [-4.19, 2.1, 24.64], [1.92, 4.31, 25.7], [-6.81, 4.72, 39.53], [-1.04, 1.04, 39.27], [0.0, 2.1, 37.17], [-3.66, 7.86, 37.21], [-6.93, 4.83, 34.86], [-1.16, 1.16, 34.86], [-0.51, 2.6, 32.57], [-4.16, 8.35, 32.49], [1.04, 1.04, 30.31], [-1.61, 1.6, 30.22], [-0.46, 2.57, 27.67], [-4.19, 8.38, 28.3], [0.53, 5.77, 39.53], [-2.09, 6.29, 39.27], [-5.24, 3.15, 37.17], [-0.51, 4.71, 37.21], [0.42, 5.88, 34.86], [-2.21, 6.4, 34.86], [-5.71, 3.61, 32.57], [-1.02, 5.21, 32.4], [0.0, 6.29, 30.11], [-2.59, 6.78, 30.24], [-5.82, 3.73, 27.67], [-1.04, 5.23, 28.03], [-4.71, 6.82, 39.53], [1.06, 3.14, 39.27], [2.1, 4.2, 37.17], [-5.76, 5.76, 37.21], [-4.83, 6.93, 34.86], [0.94, 3.26, 34.86], [1.59, 4.7, 32.57], [-6.26, 6.25, 32.5], [3.16, 3.16, 30.31], [0.51, 3.68, 30.24], [1.62, 4.66, 27.67], [-6.29, 6.29, 28.27], [-1.57, 3.68, 39.53], [-4.19, 4.19, 39.27], [-3.14, 5.25, 37.17], [-2.61, 2.62, 37.21], [-1.68, 3.78, 34.86], [-4.3, 4.31, 34.86], [-3.61, 5.7, 32.57], [-3.13, 3.12, 32.4], [-2.1, 4.19, 30.11], [-4.71, 4.71, 30.25], [-3.73, 5.81, 27.67], [-3.16, 3.15, 28.03]], "relaxed_positions_A": [[-4.19, 4.2, 6.7], [-2.11, 6.29, 6.55], [-2.1, 6.29, 8.59], [-4.2, 6.29, 8.62], [-2.1, 4.19, 8.62], [-4.19, 4.19, 10.76], [-2.1, 6.29, 10.74], [-2.1, 6.29, 12.83], [-4.19, 6.29, 12.83], [-2.1, 4.19, 12.83], [-4.19, 4.19, 14.93], [-2.1, 6.29, 14.93], [-2.1, 6.29, 17.03], [-4.19, 6.29, 17.03], [-2.1, 4.19, 17.03], [-4.19, 4.19, 19.12], [-2.1, 6.29, 19.12], [-2.11, 6.3, 21.23], [-4.21, 6.28, 21.15], [-2.1, 4.19, 21.3], [-4.33, 4.33, 23.22], [-2.38, 6.57, 23.27], [-1.9, 6.09, 25.23], [-4.09, 6.15, 25.71], [-2.1, 4.19, 24.62], [-8.38, 4.2, 6.7], [2.09, 2.09, 6.55], [-6.29, 6.29, 8.59], [-0.0, 2.09, 8.62], [-6.29, 4.19, 8.62], [-4.19, 8.39, 10.76], [-6.29, 6.29, 10.74], [2.1, 2.1, 12.83], [0.0, 2.1, 12.83], [-6.29, 4.19, 12.83], [0.0, 0.0, 14.93], [2.1, 2.1, 14.93], [2.1, 2.1, 17.03], [0.0, 2.1, 17.03], [-6.29, 4.19, 17.03], [0.0, 0.0, 19.12], [2.1, 2.1, 19.12], [2.1, 2.1, 21.18], [0.02, 2.1, 21.15], [-6.28, 4.21, 21.15], [0.0, -0.0, 23.46], [-6.29, 6.29, 23.46], [2.1, 2.1, 25.66], [-0.1, 2.24, 25.71], [-6.15, 4.09, 25.71], [0.01, 4.2, 6.7], [-2.11, 2.09, 6.55], [-2.1, 2.1, 8.59], [-0.0, 6.29, 8.62], [2.1, 4.19, 8.62], [0.0, 4.19, 10.76], [-2.1, 2.1, 10.74], [-2.1, 2.1, 12.83], [0.0, 6.29, 12.83], [2.1, 4.19, 12.83], [0.0, 4.19, 14.93], [-2.1, 2.1, 14.93], [-2.1, 2.1, 17.03], [0.0, 6.29, 17.03], [2.1, 4.19, 17.03], [0.0, 4.19, 19.12], [-2.1, 2.1, 19.12], [-2.08, 2.09, 21.23], [-4.19, 2.1, 21.3], [2.09, 4.18, 21.15], [0.13, 4.06, 23.22], [-1.82, 1.82, 23.28], [-2.29, 2.3, 25.23], [-4.19, 2.1, 24.62], [1.96, 4.3, 25.71], [-6.85, 4.75, 39.54], [-1.08, 1.07, 39.27], [-0.04, 2.13, 37.18], [-3.7, 7.88, 37.22], [-6.96, 4.86, 34.86], [-1.2, 1.18, 34.86], [-0.51, 2.61, 32.59], [-4.17, 8.36, 32.48], [1.04, 1.04, 30.32], [-1.59, 1.59, 30.24], [-0.45, 2.57, 27.71], [-4.19, 8.38, 28.29], [0.49, 5.8, 39.54], [-2.13, 6.31, 39.27], [-5.28, 3.18, 37.18], [-0.55, 4.74, 37.22], [0.38, 5.9, 34.86], [-2.25, 6.43, 34.86], [-5.71, 3.61, 32.58], [-1.03, 5.22, 32.37], [0.0, 6.29, 30.12], [-2.61, 6.8, 30.25], [-5.82, 3.74, 27.71], [-1.06, 5.25, 28.03], [-4.75, 6.85, 39.54], [1.02, 3.17, 39.27], [2.06, 4.22, 37.18], [-5.8, 5.79, 37.22], [-4.87, 6.95, 34.86], [0.9, 3.28, 34.86], [1.58, 4.7, 32.59], [-6.26, 6.25, 32.49], [3.15, 3.15, 30.32], [0.51, 3.68, 30.23], [1.62, 4.64, 27.71], [-6.29, 6.29, 28.26], [-1.61, 3.7, 39.54], [-4.23, 4.21, 39.27], [-3.18, 5.27, 37.18], [-2.65, 2.64, 37.22], [-1.72, 3.81, 34.86], [-4.34, 4.33, 34.86], [-3.61, 5.71, 32.58], [-3.13, 3.12, 32.37], [-2.1, 4.19, 30.12], [-4.71, 4.71, 30.24], [-3.74, 5.82, 27.71], [-3.14, 3.13, 28.03]], "largest_force_eV_per_A": 0.018}, "run_times": ["structure search with the learned potential PET-MAD and D3 (123 atoms): 264 s on 16 vCPUs (AMD EPYC).", "r²SCAN+rVV10 potentials and edges of a bulk crystal in our DFT code (5 atoms): 5 s on 16 vCPUs (AMD EPYC).", "HSE06 band edges of a bulk crystal in our DFT code (5 atoms): 5 s on 16 vCPUs (AMD EPYC).", "r²SCAN+rVV10 relaxation of a slab in our DFT code (123 atoms): 2,785 s on 16 vCPUs (Intel Xeon).", "r²SCAN+rVV10 single point of a slab in our DFT code, 5 runs (48 to 123 atoms): 41 to 750 s each on 16 vCPUs (AMD EPYC, Intel Xeon).", "r²SCAN+rVV10 relaxation of a slab in our DFT code, 4 runs (48 to 123 atoms): 20 to 919 s each on 16 vCPUs (AMD EPYC, Intel Xeon)."]}